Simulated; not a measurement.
{"property": "how strain changes a point defect's energies", "host": "silicon", "formula": "Si", "defect": "an interstitial W", "symbol": "W_i", "method": "Plane-wave PAW DFT, in a supercell of 256 sites with one k-point away from Γ, Gaussian smearing of 0.01 eV and no symmetry, at 0 K and without vibrations, dispersion or spin–orbit coupling. Each charge starts from its own lowest site, structure and spin, which a search of many sites, rebonded shapes and random moves had found in r²SCAN and HSE06, without strain. HSE06 relaxed the atoms to 0.005 eV/Å without strain, and to 0.01 at each strain of the series. DD-r²SCAN and r²SCAN each moved the atoms again, without strain. Each method has its own lattice and elastic constants, and its cutoff's middle is 390 eV in HSE06, 450 eV in DD-r²SCAN and 450 eV in r²SCAN. DD-r²SCAN is a dielectric-dependent global hybrid on r²SCAN, whose 8.5% of exact exchange is the inverse of r²SCAN's optical permittivity. G₀W₀ gives only the slope of the host's gap, on r²SCAN's orbitals and lattice and among 6×6×6 k-points, and warned that its gap or screening isn't converged. Each relaxed cell was searched for lower electronic states, with an open shell's net spin held. A strained one starts from the unstrained structure and magnetic order, so another form may come lower under strain. Dipoles come from the stress less the perfect supercell's, averaged over the defect's own symmetry. Charged formation energies have Kumagai and Oba's correction, with r²SCAN's static permittivity and its slope in the strain. Their dipoles take the band edge's own slope, in place of the program's estimated offset.", "known_error": "Against measurements, and as a share of their mean size, HSE06 missed the volumes of 12 dopants in Si, Ge, GaAs and diamond by 20% on average, the pressure shifts of 16 levels in Si, Ge, GaAs and InP by 19%, and the traceless dipoles of 6 defects in Si and diamond by 26%, with every clear sign right. Most of those levels' shifts are largely the band's own. No other host was checked, and so no oxide or nitride.", "definitions": "Strain and stress are positive in tension. The conventional cell's a lies along x and its b in the plane of x and y, and tensors are listed as xx, yy, zz, yz, xz and xy. The elastic dipole is minus the formation energy's slope in the strain, with the atoms' chemical potentials fixed. The relaxation volume is that energy's slope in the pressure, where 1 Å³ is 6.24 meV/GPa. It's the crystal's change of volume at a fixed number of sites. An atom's listed neighbours are only its nearest, and may leave out bonds that are over about a tenth longer. A charged defect's values depend on where its electrons go, and have the Fermi level tied to the valence band's top unless they name the conduction band. Where a strain splits either edge, dipoles and slopes take its mean, while the series takes the highest valence state and the lowest conduction one. Under biaxial strain the crystal is a film on the named plane with a free face, and under uniaxial stress a bar along the named direction with free sides, both by linear elasticity. Slopes are for the printed orientation under each equivalent plane or direction. The series takes at each sign the one that lowers the energy most, as if the defect could turn. Each charge is oriented and turned by itself, so the difference of two charges' printed slopes needn't be a level's.", "notes": [], "host_crystal": {"space_group": "Fd-3m", "a_b_c_Å": {"HSE06": [5.439, 5.439, 5.439], "DD-r²SCAN": [5.438, 5.438, 5.438], "r²SCAN": [5.444, 5.444, 5.444]}, "volume_per_atom_Å3": {"HSE06": 20.11, "DD-r²SCAN": 20.1, "r²SCAN": 20.17}, "bulk_modulus_GPa": {"HSE06": 98, "DD-r²SCAN": 99, "r²SCAN": 97}, "elastic_constants_in_HSE06_GPa": {"C11": 169, "C12": 63, "C44": 81}, "band_gap_eV": {"HSE06": 1.14, "DD-r²SCAN": 1.13, "r²SCAN": 0.77}, "gap_under_pressure_meV_per_GPa": {"HSE06": -17.8, "DD-r²SCAN": -17.0, "r²SCAN": -17.7, "G₀W₀": -15.4}, "dipole_to_add_per_unit_charge_for_the_conduction_band_in_HSE06_eV": [-1.7, -1.7, -1.7, 0.0, 0.0, 0.0]}, "states": [{"charge": 1, "net_spin_μB": 1, "structure_in_HSE06": {"point_group_within_0.04_Å": "3m", "in_words": "One W lies between the sites, with 4 Si at 2.43 to 2.51 Å and 6 Si at 2.72 to 2.79 Å. The largest moments, in μB, are 0.40 on W.", "nearest_atoms_Å": ["W 0.00 0.00 0.00", "Si -1.36 -1.43 -1.43", "Si 1.43 -1.43 1.36", "Si 1.43 1.36 -1.43", "Si -1.45 1.45 1.45", "Si -0.03 0.03 2.72", "Si -2.72 0.03 0.03", "Si -0.03 2.72 0.03", "Si 0.01 -2.79 0.00", "Si 0.00 -0.01 -2.79", "Si 2.79 -0.01 0.00"]}, "Bader_charges_and_volumes_in_HSE06": "W +0.16 e and 18.4 Å³", "elastic_dipole_eV": {"HSE06": [2.9, 2.9, 2.9, 0.2, -0.2, -0.2], "DD-r²SCAN": [3.0, 3.0, 3.0, 0.1, -0.1, -0.1], "r²SCAN": [2.8, 2.8, 2.8, -0.1, 0.1, 0.1]}, "relaxation_volume_Å3": {"HSE06": 4.7, "DD-r²SCAN": 4.8, "r²SCAN": 4.6}, "relaxation_volume_with_the_Fermi_level_at_the_conduction_band_Å3": {"HSE06": 1.9, "DD-r²SCAN": 2.1, "r²SCAN": 1.8}, "slopes_of_the_formation_energy": {"meV_per_%_of_biaxial_strain": {"(0 0 1), (0 1 0), (1 0 0)": {"HSE06": -36, "DD-r²SCAN": -38, "r²SCAN": -35}}, "meV_per_%_of_strain_under_uniaxial_stress": {"[1 1 0], [1 0 1], [0 1 -1]": {"HSE06": -15, "DD-r²SCAN": -17, "r²SCAN": -17}, "[1 -1 0], [1 0 -1], [0 1 1]": {"HSE06": -19, "DD-r²SCAN": -18, "r²SCAN": -16}}}}, {"charge": 0, "net_spin_μB": 0, "structure_in_HSE06": {"point_group_within_0.04_Å": "-43m", "in_words": "One W lies between the sites, with 4 Si at 2.44 Å and 6 Si at 2.75 Å.", "nearest_atoms_Å": ["W 0.00 0.00 0.00", "Si -1.41 -1.41 -1.41", "Si 1.41 -1.41 1.41", "Si 1.41 1.41 -1.41", "Si -1.41 1.41 1.41", "Si 0.00 0.00 2.75", "Si 0.00 -2.75 0.00", "Si 0.00 0.00 -2.75", "Si 2.75 0.00 0.00", "Si 0.00 2.75 0.00", "Si -2.75 0.00 0.00"]}, "Bader_charges_and_volumes_in_HSE06": "W +0.06 e and 18.6 Å³", "elastic_dipole_eV": {"HSE06": [1.5, 1.5, 1.5, 0.0, 0.0, 0.0], "DD-r²SCAN": [1.6, 1.6, 1.6, 0.0, 0.0, 0.0], "r²SCAN": [1.4, 1.4, 1.4, 0.0, 0.0, 0.0]}, "relaxation_volume_Å3": {"HSE06": 2.4, "DD-r²SCAN": 2.5, "r²SCAN": 2.4}, "slopes_of_the_formation_energy": {"meV_per_%_of_biaxial_strain": {"(0 0 1), (0 1 0), (1 0 0)": {"HSE06": -18, "DD-r²SCAN": -20, "r²SCAN": -18}}, "meV_per_%_of_strain_under_uniaxial_stress": {"[1 1 0], [1 -1 0], [1 0 -1], [0 1 1], [1 0 1], [0 1 -1]": {"HSE06": -9, "DD-r²SCAN": -9, "r²SCAN": -9}}}}], "levels": [{"transition": "(+1/0)", "above_the_valence_band_eV": {"HSE06": 0.36, "DD-r²SCAN": 0.32, "r²SCAN": 0.13}, "growth_of_its_distance_from_the_valence_band_meV_per_GPa": {"HSE06": -15, "DD-r²SCAN": -14, "r²SCAN": -14}, "growth_of_its_distance_from_the_conduction_band_meV_per_GPa": {"HSE06": -3, "DD-r²SCAN": -3, "r²SCAN": -4}}], "agreement_of_the_methods": "Each of the defect's volumes and slopes has 3 methods. Of the 9 that aren't close to zero, they agree on every sign, and their range is a median 8% of the largest size. They agree on the order of the charges' volumes.", "series_in_HSE06": {"hydrostatic_pressure": {"volume_change_%": [-1.5, 0.0, 1.5], "pressure_GPa": [1.52, 0.0, -1.42], "band_gap_eV": [1.109, 1.136, 1.162], "charge_+1": {"change_in_formation_energy_meV": [46, 0, -41], "the_same_at_the_conduction_band_meV": [19, 0, -15], "mean_distance_from_W_to_its_7_nearest_Si_Å": [2.558, 2.568, 2.577]}, "charge_0": {"change_in_formation_energy_meV": [24, 0, -20], "mean_distance_from_W_to_its_4_nearest_Si_Å": [2.432, 2.438, 2.444]}, "(+1/0)_above_the_valence_band_eV": [0.34, 0.361, 0.382]}, "biaxial_strain_on_(0 0 1)_unless_another_is_named": {"strain_%": [-2.0, -1.0, 0.0, 1.0, 2.0], "stress_GPa": [-3.92, -1.9, 0.0, 1.8, 3.49], "volume_change_per_unit_strain": 1.26, "band_gap_eV": [0.89, 1.015, 1.136, 0.965, 0.799], "rise_of_the_valence_top_beyond_its_mean_slope_meV": [97, 46, 0, 86, 169], "what_spin–orbit_coupling_would_add_to_that_rise_meV": [0, 0, 0, -14, -16], "charge_+1": {"change_in_formation_energy_meV": [172, 83, 0, 50, 100], "the_same_at_the_conduction_band_meV": [-74, -38, 0, -121, -237], "mean_distance_from_W_to_its_7_nearest_Si_Å": [2.553, 2.56, 2.568, 2.576, 2.585]}, "charge_0": {"change_in_formation_energy_meV": [46, 21, 0, -16, -28], "mean_distance_from_W_to_its_4_nearest_Si_Å": [2.428, 2.433, 2.438, 2.443, 2.448]}, "(+1/0)_above_the_valence_band_eV": [0.235, 0.299, 0.361, 0.295, 0.233]}, "uniaxial_stress_along_[1 1 0]_unless_another_is_named": {"strain_%": [-1.0, 0.0, 1.0], "stress_GPa": [-1.76, 0.0, 1.7], "volume_change_per_unit_strain": 0.59, "band_gap_eV": [1.027, 1.136, 1.048], "rise_of_the_valence_top_beyond_its_mean_slope_meV": [74, 0, 40], "what_spin–orbit_coupling_would_add_to_that_rise_meV": [-13, 0, -5], "charge_+1": {"direction": ["[1 1 0]", null, "[1 -1 0]"], "change_in_formation_energy_meV": [88, 0, 19], "the_same_at_the_conduction_band_meV": [-21, 0, -69], "mean_distance_from_W_to_its_7_nearest_Si_Å": [2.564, 2.568, 2.572]}, "charge_0": {"change_in_formation_energy_meV": [7, 0, -11], "mean_distance_from_W_to_its_4_nearest_Si_Å": [2.436, 2.438, 2.441]}, "(+1/0)_above_the_valence_band_eV": [0.28, 0.361, 0.332]}}, "run_times": ["HSE06 relaxation and search for lower states of the perfect supercell, in the DFT code (256 atoms): 30 s on one H200.", "HSE06 relaxation and search for lower states, in the DFT code, 2 runs (257 atoms): 44 to 55 s each on one H200.", "HSE06 relaxations and searches for lower states under strain of the perfect supercell, in the DFT code, 2 runs (256 atoms): 59 to 105 s each on one H100.", "HSE06 relaxations and searches for lower states under strain of the perfect supercell, in the DFT code, 2 runs (256 atoms): 61 to 65 s each on one H200.", "HSE06 relaxations and searches for lower states under strain, in the DFT code, 2 runs (257 atoms): 276 to 333 s each on one H200.", "DD-r²SCAN relaxation and search for lower states of the perfect supercell, in the DFT code (256 atoms): 47 s on one H200.", "DD-r²SCAN relaxation and search for lower states, in the DFT code (257 atoms): 74 s on one H200.", "DD-r²SCAN relaxation and search for lower states, in the DFT code (257 atoms): 59 s on one H100.", "r²SCAN relaxation and search for lower states of the perfect supercell, in the DFT code (256 atoms): 158 s on 16 vCPUs (AMD EPYC).", "r²SCAN relaxation and search for lower states, in the DFT code, 2 runs (257 atoms): 322 to 351 s each on 16 vCPUs (AMD EPYC)."]}